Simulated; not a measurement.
{"formula": "Bi2CmO4Cl", "space_group": "P4/mmm", "property": "magnetic ground state among collinear orders", "method": {"name": "r²SCAN", "program": "dft", "known_error": "On compounds of Ce, Yb and the actinides in our tests, it told rightly whether a magnet has a net moment or is an antiferromagnet in 29 of 41, and gave moments to 30 of 43 that have no magnetic order."}, "notes": ["The moments are spins alone, and a site's is that within a sphere whose radius is about 0.4 of its atom's shortest bond.", "The values with spin–orbit coupling rest on a further run, with no atom moved and the spins started along c. All the others leave it out.", "Nearly all the compounds of Cm from which the hull is built are copies of like elements' compounds, so a missing competing phase is likelier than usual.", "The ground state's two gaps alone don't show whether spin–orbit coupling has inverted the bands.", "With spin–orbit coupling a gap in r²SCAN is usually too narrow, unless the bands are inverted, so it needn't be nearer the real one than the gap without."], "caution": "Some of these results are doubtful; see the notes after them.", "values": {"magnetic_order": "antiferromagnetic", "kind_of_order_is_decided_in_this_method": true, "net_moment_μB_per_formula_unit": 0.0, "site_moments_μB": {"Cm": [6.49, -6.49]}, "with_spin_orbit": {"sizes_of_spin_moments_μB": {"Cm": 6.3}}, "without_it_on_the_same_k_points": {"sizes_of_spin_moments_μB": {"Cm": 6.49}}, "list_of_orders": [{"order": "the ground state's order (spins opposed in all of the Cm–Cm pairs at 3.91 Å and all at 9.09 Å)", "energy_meV_per_magnetic_atom": -8.4}, {"order": "spins opposed in all of the Cm–Cm pairs at 3.91 Å and none at 9.09 Å", "energy_meV_per_magnetic_atom": -8.4}, {"order": "spins opposed in half of the Cm–Cm pairs at 3.91 Å and none at 9.09 Å", "energy_meV_per_magnetic_atom": -5.5}, {"order": "spins opposed in half of the Cm–Cm pairs at 3.91 Å and all at 9.09 Å", "energy_meV_per_magnetic_atom": -5.5}, {"order": "parallel spins", "energy_meV_per_magnetic_atom": 0}]}, "structure": {"cell": {"a": 3.912, "c": 9.087}, "sites": [["Bi", "2g", 0, 0, 0.2807], ["Cm", "1c", 0.5, 0.5, 0], ["O", "4i", 0, 0.5, 0.161], ["Cl", "1d", 0.5, 0.5, 0.5]], "relaxed_in": "r²SCAN", "starting_structure": "a guess, made by putting other elements into another crystal's structure, with its cell estimated from like compounds, by learned potentials and a fit to DFT's volumes"}, "ground_state": {"method": "r²SCAN", "program": "dft", "energy_above_hull_meV_per_atom": 0}, "notes_on_the_results": {"notes": ["By their coarse meshes of k-points, the list's energies can be several meV off.", "Spins are opposed in all of the Cm–Cm pairs at 3.91 Å and in none at 5.53 Å. The spins form alternating (111) layers, 2.6 Å apart.", "This is the lowest state found from six collinear starts. The list's distances and energies, per Cm, are from rougher runs with fewer k-points, on the structure relaxed from parallel spins. With the two compared states relaxed and with the full k-points, this state lies 8.4 meV per Cm below parallel spins. The list leaves out further states, from −0.1 up.", "In r²SCAN, a gap as narrow as this crystal's is often half the real one, or less."]}}